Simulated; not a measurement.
{"material": "Cmc2₁ BaZnF₄(110) on P4₂/mnm SnO₂(101)", "family": "junctions of semiconductors and insulators", "design": {"substrate": "SnO2", "film": "BaZnF4", "fit": 1}, "method": "One abrupt interface between two stoichiometric slabs in vacuum, at 0 K, with the film strained to the substrate. Indices are on the axes of each space group's standard setting. Each crystal was relaxed beforehand in r²SCAN+rVV10 in VASP. The learned potential PET-MAD ranked its faces and endings, and with D3 chose the arrangement, and but for magnetic metals and some other magnets set the film's thinning and inner displacements and each slab's far face, which DFT holds as they are. r²SCAN+rVV10 in our DFT code (PAW, 480 eV, dipole correction) relaxed up to 6 Å on each side of the interface, and the same atoms of each slab alone, for up to three pairs of endings. The values are those of the pair with the highest work of separation less the cost of its two cuts, which is the potential's less what the bare slabs gain in DFT. Band edges are those of the unstrained bulk crystals in HSE06, plus any spin–orbit shift from r²SCAN in VASP, lined up by the atoms' potentials in each slab's middle, and followed to the interface along any field there.", "check_against_measurements": {"summary": "The valence offsets were compared with published measurements on 103 pairs, whatever face was measured, and the conduction offsets on 40, many of them derived from measured gaps. They were 0.91 and 0.93 eV off (root mean square). Half of the valence offsets were within 0.38 eV, but 19 missed by over 1 eV, and the worst by 3.9 eV. Sorted afterwards, those with a face that is said to be made neutral by a partly filled plane, or with a warning of a field, did no better than predicting no change, and those with a gap of over 6 eV were about 1.2 eV off. The work and the dipole are unchecked. About a fifth of the library was added after this comparison: most of its magnets, ordered alloys and semimetals, every crystal of over 24 atoms, and those with Pr, Nd or a noble gas.", "properties": {"valence offset": {"bar": "missed, with a mean error in a change of 0.92 eV, against a bar of 0.35 and 1.76 for predicting no change", "least_change_taken_as_resolved": "0.95 eV"}, "conduction offset": {"bar": "missed, with a mean error in a change of 0.70 eV, against a bar of 0.35 and 1.42 for predicting no change", "least_change_taken_as_resolved": "0.95 eV"}}}, "known_limit": "Our DFT code often warns that a k-mesh, which is shifted off Γ, lacks the crystal's symmetry. For 107 bulk crystals with that warning, the HSE06 gaps were within 0.1 eV of VASP's. Its effect on the slabs is untested.", "warnings": ["Nothing tests how far the two crystals would react in time, or whether this interface could be grown. Other faces, endings or oxygen contents can give very different values."], "caution": "Some of these results are doubtful; see the notes after them.", "substrate": {"formula": "SnO2", "space_group": "P4_2/mnm", "lattice_lengths_A": [4.752, 4.752, 3.205], "face": "(101)", "cells_in_the_ending": 1, "outer_planes_before_relaxing": "O₂, Sn₂ at 0.8 Å, O₂ at 1.6 Å, O₂ at 2.7 Å", "on_the_relaxed_bare_face": "each element's outermost atom lies at a depth of 0.0 Å for O and 0.9 Å for Sn", "hse06_gap_eV": 2.85, "r2scan_rvv10_gap_without_spin_orbit_coupling_eV": 1.75, "spin_orbit_coupling_included": true, "bare_ionisation_energy_eV": 8.7, "bare_electron_affinity_eV": 5.85}, "film": {"formula": "BaZnF4", "space_group": "Cmc2_1", "lattice_lengths_A": [4.213, 14.326, 5.765], "face": "(110)", "cells_in_the_ending": 1, "outer_planes_before_relaxing": "F, Zn at 0.5 Å, F₂ at 0.9 Å, BaF at 1.7 Å (the cut goes through a plane of ZnF₂, and leaves it partly filled, with F)", "on_the_relaxed_bare_face": "each element's outermost atom lies at a depth of 0.0 Å for F, 0.8 Å for Zn and 1.7 Å for Ba", "note": "The lattice lengths are the unstrained crystal's, and the bare levels the strained film's.", "hse06_gap_eV": 7.17, "r2scan_rvv10_gap_without_spin_orbit_coupling_eV": 5.39, "spin_orbit_coupling_included": true, "bare_ionisation_energy_eV": 9.08, "bare_electron_affinity_eV": 1.92}, "fit": "2 cells of BaZnF₄(110) on 3 of SnO₂(101), with [001] along [10-1], in 81.7 Å² and 246 atoms; the film is strained by −0.6% and −4.5% in the plane and +2.1% along its normal", "values": {"valence_offset_eV": -1.15, "conduction_offset_eV": 3.17, "work_of_separation_J_per_m2": 1.44, "shortest_distance_across_A": 1.91, "interface_dipole_eV": -0.77, "alignment": "straddling (type I), with the lower conduction edge in SnO₂ and the higher valence edge in SnO₂"}, "standard_errors": {}, "definitions": {"valence_offset_eV": "The film's valence edge less the substrate's.", "conduction_offset_eV": "The film's conduction edge less the substrate's.", "work_of_separation_J_per_m2": "The energy to part the interface into two relaxed slabs, with the film still strained.", "shortest_distance_across_A": "The shortest distance between an atom of the substrate and one of the film.", "interface_dipole_eV": "How far joining raises the film's levels against the substrate's, from where a common vacuum level puts them."}, "search": ["the learned potential PET-MAD, with D3's dispersion, relaxed 32 placings of 2 pairs of endings, and has a work of separation of 1.37 J/m² for this one", "SnO₂ ends, before relaxing and in one cell of its face, in O₂, Sn₂ at 0.8 Å, O₂ at 1.6 Å, O₂ at 2.7 Å", "BaZnF₄ ends, before relaxing and in one cell of its face, in F, Zn at 0.5 Å, F₂ at 0.9 Å, BaF at 1.7 Å (the cut goes through a plane of ZnF₂, and leaves it partly filled, with F)"], "other_endings": ["in the same DFT with BaZnF₄ ending in BaF, F₂ at 1.0 Å, ZnF at 1.5 Å, ZnF at 1.9 Å, which ranks 0.64 J/m² behind: valence offset −1.80 eV, conduction offset +2.51 eV, dipole −2.91 eV and work of separation 0.96 J/m², with a bare ionisation energy of 7.60 eV for BaZnF₄ and Zn–O nearest across (its joined cell's furthest atom, of F, moved 2.30 Å; less sure, for a rearranged joined cell and the start of a reaction or of mixing)"], "bonding": "shortest distance across 1.91 Å (Zn–O, the film's atom first); contacts within 1.17 times their covalent radii and 0.7 Å of both atoms' shortest: Zn–O 4.9 per nm² at 1.91–2.02 Å, F–Sn 6.1 per nm² at 2.01–2.13 Å, Ba–O 2.4 per nm² at 2.71–3.14 Å", "structure": {"cell_A": [[0.0, 5.732, 0.0], [-14.256, 0.0, 0.0], [0.0, 0.0, 53.76]], "symbols": "O O Sn Sn O O O O Sn Sn O O O O Sn Sn O O O O Sn Sn O O O O Sn Sn O O O O Sn Sn O O O O Sn Sn O O O O Sn Sn O O O O Sn Sn O O O O Sn Sn O O O O Sn Sn O O O O Sn Sn O O O O Sn Sn O O O O Sn Sn O O O O Sn Sn O O O O Sn Sn O O O O Sn Sn O O O O Sn Sn O O O O Sn Sn O O O O Sn Sn O O O O Sn Sn O O F Zn F F Ba F F Ba F F Zn F F Zn F F Ba F F Ba F F Zn F F Zn F F Ba F F Ba F F Zn F F Zn F F Ba F F Ba F F Zn F F Zn F F Ba F F Ba F F Zn F F Zn F F Ba F F Ba F F Zn F F Zn F F Ba F F Ba F F Zn F F Zn F F Ba F F Ba F F Zn F F Zn F F Ba F F Ba F F Zn F F Zn F F Ba F F Ba F F Zn F", "substrate_atoms": 126, "positions_from_the_learned_potential_A": [[-8.01, 3.85, 7.03], [-8.63, 0.99, 7.03], [-9.32, 5.09, 7.9], [-7.31, 2.23, 7.9], [-6.22, 0.51, 8.6], [-5.66, 3.38, 8.6], [-8.05, 2.03, 9.78], [-8.58, 4.89, 9.78], [-9.54, 3.22, 10.51], [-7.1, 0.36, 10.51], [-6.2, 4.43, 11.33], [-5.68, 1.57, 11.33], [-8.05, 0.23, 12.36], [-8.58, 3.1, 12.36], [-9.5, 1.44, 13.17], [-7.13, 4.3, 13.17], [-6.2, 2.64, 13.98], [-5.68, 5.51, 13.98], [-8.05, 4.17, 15.01], [-8.58, 1.31, 15.01], [-9.5, 5.38, 15.83], [-7.13, 2.51, 15.83], [-6.2, 0.85, 16.64], [-5.68, 3.71, 16.64], [-8.05, 2.38, 17.67], [-8.58, 5.25, 17.67], [-9.5, 3.58, 18.48], [-7.13, 0.72, 18.48], [-6.2, 4.79, 19.3], [-5.68, 1.92, 19.3], [-8.04, 0.62, 20.32], [-8.6, 3.48, 20.34], [-9.51, 1.81, 21.15], [-7.14, 4.69, 21.14], [-6.19, 2.99, 21.88], [-5.66, 0.15, 22.0], [-8.0, 4.56, 23.03], [-8.59, 1.66, 23.02], [-9.59, 5.67, 23.81], [-7.06, 2.82, 23.71], [-6.12, 1.29, 24.69], [-5.6, 3.95, 24.64], [-3.26, 3.85, 7.03], [-3.88, 0.99, 7.03], [-4.57, 5.09, 7.9], [-2.56, 2.23, 7.9], [-1.47, 0.51, 8.6], [-0.91, 3.38, 8.6], [-3.3, 2.03, 9.78], [-3.83, 4.89, 9.78], [-4.78, 3.22, 10.51], [-2.34, 0.36, 10.51], [-1.45, 4.43, 11.33], [-0.93, 1.57, 11.33], [-3.3, 0.23, 12.36], [-3.83, 3.1, 12.36], [-4.75, 1.44, 13.17], [-2.38, 4.3, 13.17], [-1.45, 2.64, 13.98], [-0.92, 5.51, 13.98], [-3.3, 4.17, 15.01], [-3.83, 1.31, 15.01], [-4.75, 5.38, 15.83], [-2.38, 2.51, 15.83], [-1.45, 0.85, 16.64], [-0.92, 3.71, 16.64], [-3.3, 2.38, 17.67], [-3.83, 5.25, 17.67], [-4.75, 3.58, 18.48], [-2.38, 0.72, 18.48], [-1.45, 4.79, 19.3], [-0.92, 1.92, 19.3], [-3.35, 0.55, 20.32], [-3.87, 3.45, 20.36], [-4.72, 1.78, 21.17], [-2.42, 4.64, 21.13], [-1.45, 3.0, 21.9], [-0.98, 0.17, 21.86], [-3.22, 4.5, 23.06], [-3.77, 1.65, 23.09], [-4.77, 5.62, 23.86], [-2.15, 2.81, 23.81], [-1.28, 1.22, 24.73], [-0.8, 4.04, 24.65], [-12.76, 3.85, 7.03], [-13.38, 0.99, 7.03], [-14.07, 5.09, 7.9], [-12.06, 2.23, 7.9], [-10.97, 0.51, 8.6], [-10.42, 3.38, 8.6], [-12.8, 2.03, 9.78], [-13.34, 4.89, 9.78], [-0.03, 3.22, 10.51], [-11.85, 0.36, 10.51], [-10.96, 4.43, 11.33], [-10.43, 1.57, 11.33], [-12.8, 0.23, 12.36], [-13.33, 3.1, 12.36], [0.0, 1.44, 13.17], [-11.88, 4.3, 13.17], [-10.96, 2.64, 13.98], [-10.43, 5.51, 13.98], [-12.8, 4.17, 15.01], [-13.33, 1.31, 15.01], [0.0, 5.38, 15.83], [-11.88, 2.51, 15.83], [-10.96, 0.85, 16.64], [-10.43, 3.71, 16.64], [-12.8, 2.38, 17.67], [-13.33, 5.25, 17.67], [0.0, 3.58, 18.48], [-11.88, 0.72, 18.48], [-10.96, 4.79, 19.3], [-10.43, 1.92, 19.3], [-12.8, 0.59, 20.3], [-13.34, 3.48, 20.33], [-14.25, 1.8, 21.1], [-11.89, 4.67, 21.12], [-10.99, 3.0, 21.9], [-10.42, 0.12, 21.92], [-12.86, 4.56, 22.94], [-13.41, 1.6, 22.98], [-0.2, 5.63, 23.69], [-12.0, 2.86, 23.7], [-11.01, 1.28, 24.5], [-10.56, 4.07, 24.55], [-3.24, 4.94, 46.73], [-4.91, 4.9, 45.95], [-13.25, 3.47, 45.81], [-13.36, 0.5, 45.77], [-1.31, 4.76, 45.01], [-2.4, 2.3, 44.52], [-4.22, 5.02, 44.04], [-5.08, 1.98, 43.82], [-0.01, 3.39, 43.17], [-0.39, 0.59, 43.14], [-1.47, 2.16, 42.71], [-2.31, 4.0, 42.36], [-2.99, 1.08, 42.12], [-3.89, 5.02, 41.89], [-4.97, 3.45, 41.59], [-5.34, 0.54, 41.5], [-0.27, 4.86, 40.83], [-1.08, 2.18, 40.55], [-3.11, 5.06, 39.92], [-3.94, 1.99, 39.66], [-13.13, 3.39, 39.01], [-13.48, 0.58, 38.9], [-0.29, 2.16, 38.53], [-1.22, 3.95, 38.28], [-1.86, 1.11, 38.05], [-2.77, 5.03, 37.8], [-3.83, 3.48, 37.43], [-4.19, 0.56, 37.33], [-13.37, 4.85, 36.68], [-14.2, 2.18, 36.42], [-1.98, 5.06, 35.79], [-2.8, 1.99, 35.53], [-4.87, 3.39, 34.88], [-5.22, 0.58, 34.77], [-13.42, 2.16, 34.41], [-0.09, 3.95, 34.15], [-0.72, 1.11, 33.93], [-1.63, 5.03, 33.68], [-2.7, 3.48, 33.3], [-3.05, 0.56, 33.2], [-5.11, 4.85, 32.55], [-13.06, 2.18, 32.29], [-0.84, 5.06, 31.66], [-1.51, 2.11, 31.38], [-3.62, 3.41, 30.72], [-3.96, 0.57, 30.51], [-5.06, 2.15, 30.5], [-13.39, 3.83, 30.0], [-13.93, 1.02, 29.92], [-0.5, 5.09, 29.32], [-1.69, 3.58, 28.89], [-1.88, 0.61, 28.61], [-3.96, 4.88, 28.25], [-4.86, 2.3, 27.63], [-13.78, 5.09, 27.57], [-0.36, 2.24, 27.07], [-3.91, 0.33, 25.68], [-3.0, 3.1, 25.74], [-4.79, 2.39, 25.63], [-8.08, 3.12, 25.44], [-10.37, 4.94, 46.73], [-12.03, 4.9, 45.95], [-6.12, 3.47, 45.81], [-6.23, 0.5, 45.77], [-8.44, 4.76, 45.01], [-9.53, 2.3, 44.52], [-11.34, 5.02, 44.04], [-12.2, 1.98, 43.82], [-7.13, 3.39, 43.17], [-7.51, 0.59, 43.14], [-8.6, 2.16, 42.71], [-9.44, 4.0, 42.36], [-10.11, 1.08, 42.12], [-11.02, 5.02, 41.89], [-12.1, 3.45, 41.59], [-12.47, 0.54, 41.5], [-7.4, 4.86, 40.83], [-8.21, 2.18, 40.55], [-10.24, 5.06, 39.92], [-11.07, 1.99, 39.66], [-6.01, 3.39, 39.01], [-6.35, 0.58, 38.9], [-7.42, 2.16, 38.53], [-8.35, 3.95, 38.28], [-8.98, 1.11, 38.05], [-9.9, 5.03, 37.8], [-10.96, 3.48, 37.43], [-11.32, 0.56, 37.33], [-6.25, 4.85, 36.68], [-7.07, 2.18, 36.42], [-9.1, 5.06, 35.79], [-9.93, 1.99, 35.53], [-12.0, 3.39, 34.88], [-12.35, 0.58, 34.77], [-6.29, 2.16, 34.41], [-7.21, 3.95, 34.15], [-7.85, 1.11, 33.93], [-8.76, 5.03, 33.68], [-9.83, 3.48, 33.3], [-10.18, 0.56, 33.2], [-12.24, 4.85, 32.55], [-5.94, 2.18, 32.29], [-7.97, 5.06, 31.66], [-8.93, 1.92, 31.37], [-10.91, 3.46, 30.58], [-11.21, 0.56, 30.57], [-12.29, 2.15, 30.13], [-5.89, 3.9, 30.08], [-6.57, 1.04, 29.95], [-7.51, 4.96, 29.61], [-8.39, 3.3, 29.36], [-9.0, 0.38, 29.03], [-11.18, 5.03, 28.09], [-12.18, 1.87, 28.17], [-6.55, 5.04, 27.81], [-7.41, 1.8, 27.53], [-9.88, 2.86, 27.41], [-8.91, 0.32, 25.75], [-10.03, 2.47, 25.61], [-12.68, 3.03, 25.58]], "relaxed_positions_A": [[-8.01, 3.85, 7.03], [-8.63, 0.99, 7.03], [-9.32, 5.09, 7.9], [-7.31, 2.23, 7.9], [-6.22, 0.51, 8.6], [-5.66, 3.38, 8.6], [-8.05, 2.03, 9.78], [-8.58, 4.89, 9.78], [-9.54, 3.22, 10.51], [-7.1, 0.36, 10.51], [-6.2, 4.43, 11.33], [-5.68, 1.57, 11.33], [-8.05, 0.23, 12.36], [-8.58, 3.1, 12.36], [-9.5, 1.44, 13.17], [-7.13, 4.3, 13.17], [-6.2, 2.64, 13.98], [-5.68, 5.51, 13.98], [-8.05, 4.17, 15.01], [-8.58, 1.31, 15.01], [-9.5, 5.38, 15.83], [-7.13, 2.51, 15.83], [-6.2, 0.85, 16.64], [-5.68, 3.71, 16.64], [-8.05, 2.38, 17.67], [-8.58, 5.25, 17.67], [-9.5, 3.58, 18.48], [-7.13, 0.72, 18.48], [-6.2, 4.79, 19.3], [-5.68, 1.92, 19.3], [-8.04, 0.61, 20.34], [-8.59, 3.47, 20.34], [-9.5, 1.81, 21.15], [-7.14, 4.69, 21.14], [-6.18, 3.02, 21.89], [-5.65, 0.14, 22.0], [-8.02, 4.55, 23.01], [-8.56, 1.65, 23.0], [-9.58, 5.67, 23.79], [-7.05, 2.83, 23.71], [-6.09, 1.31, 24.68], [-5.59, 3.97, 24.63], [-3.26, 3.85, 7.03], [-3.88, 0.99, 7.03], [-4.57, 5.09, 7.9], [-2.56, 2.23, 7.9], [-1.47, 0.51, 8.6], [-0.91, 3.38, 8.6], [-3.3, 2.03, 9.78], [-3.83, 4.89, 9.78], [-4.78, 3.22, 10.51], [-2.34, 0.36, 10.51], [-1.45, 4.43, 11.33], [-0.93, 1.57, 11.33], [-3.3, 0.23, 12.36], [-3.83, 3.1, 12.36], [-4.75, 1.44, 13.17], [-2.38, 4.3, 13.17], [-1.45, 2.64, 13.98], [-0.92, 5.51, 13.98], [-3.3, 4.17, 15.01], [-3.83, 1.31, 15.01], [-4.75, 5.38, 15.83], [-2.38, 2.51, 15.83], [-1.45, 0.85, 16.64], [-0.92, 3.71, 16.64], [-3.3, 2.38, 17.67], [-3.83, 5.25, 17.67], [-4.75, 3.58, 18.48], [-2.38, 0.72, 18.48], [-1.45, 4.79, 19.3], [-0.92, 1.92, 19.3], [-3.32, 0.57, 20.32], [-3.83, 3.44, 20.33], [-4.72, 1.78, 21.17], [-2.41, 4.64, 21.13], [-1.43, 3.01, 21.9], [-0.99, 0.16, 21.86], [-3.22, 4.52, 23.06], [-3.77, 1.66, 23.1], [-4.76, 5.64, 23.86], [-2.16, 2.82, 23.81], [-1.25, 1.25, 24.71], [-0.8, 4.05, 24.63], [-12.76, 3.85, 7.03], [-13.38, 0.99, 7.03], [-14.07, 5.09, 7.9], [-12.06, 2.23, 7.9], [-10.97, 0.51, 8.6], [-10.42, 3.38, 8.6], [-12.8, 2.03, 9.78], [-13.34, 4.89, 9.78], [-0.03, 3.22, 10.51], [-11.85, 0.36, 10.51], [-10.96, 4.43, 11.33], [-10.43, 1.57, 11.33], [-12.8, 0.23, 12.36], [-13.33, 3.1, 12.36], [0.0, 1.44, 13.17], [-11.88, 4.3, 13.17], [-10.96, 2.64, 13.98], [-10.43, 5.51, 13.98], [-12.8, 4.17, 15.01], [-13.33, 1.31, 15.01], [0.0, 5.38, 15.83], [-11.88, 2.51, 15.83], [-10.96, 0.85, 16.64], [-10.43, 3.71, 16.64], [-12.8, 2.38, 17.67], [-13.33, 5.25, 17.67], [0.0, 3.58, 18.48], [-11.88, 0.72, 18.48], [-10.96, 4.79, 19.3], [-10.43, 1.92, 19.3], [-12.81, 0.59, 20.31], [-13.33, 3.46, 20.31], [-14.24, 1.8, 21.1], [-11.88, 4.67, 21.12], [-11.01, 2.99, 21.89], [-10.41, 0.12, 21.91], [-12.86, 4.57, 22.94], [-13.39, 1.61, 22.96], [-0.19, 5.65, 23.69], [-11.99, 2.86, 23.71], [-10.96, 1.3, 24.5], [-10.55, 4.1, 24.52], [-3.3, 4.87, 46.72], [-4.96, 4.84, 45.95], [-13.3, 3.41, 45.8], [-13.41, 0.44, 45.76], [-1.37, 4.7, 45.0], [-2.46, 2.24, 44.51], [-4.27, 4.95, 44.03], [-5.13, 1.91, 43.82], [-0.06, 3.33, 43.16], [-0.44, 0.52, 43.13], [-1.53, 2.09, 42.7], [-2.36, 3.94, 42.35], [-3.04, 1.01, 42.11], [-3.95, 4.96, 41.88], [-5.03, 3.38, 41.58], [-5.4, 0.48, 41.49], [-0.32, 4.8, 40.82], [-1.13, 2.12, 40.54], [-3.17, 5.0, 39.91], [-3.99, 1.92, 39.65], [-13.19, 3.33, 39.0], [-13.54, 0.51, 38.89], [-0.35, 2.09, 38.53], [-1.28, 3.89, 38.27], [-1.91, 1.04, 38.05], [-2.82, 4.97, 37.8], [-3.89, 3.41, 37.42], [-4.24, 0.5, 37.32], [-13.43, 4.79, 36.67], [-14.25, 2.12, 36.41], [-2.03, 5.0, 35.78], [-2.86, 1.92, 35.52], [-4.93, 3.33, 34.87], [-5.27, 0.51, 34.76], [-13.47, 2.09, 34.4], [-0.14, 3.89, 34.14], [-0.78, 1.04, 33.92], [-1.69, 4.97, 33.67], [-2.75, 3.41, 33.29], [-3.11, 0.5, 33.19], [-5.17, 4.79, 32.54], [-13.12, 2.12, 32.28], [-0.9, 5.0, 31.65], [-1.63, 1.98, 31.36], [-3.67, 3.33, 30.68], [-4.03, 0.53, 30.53], [-5.14, 2.1, 30.46], [-13.36, 3.88, 30.05], [-13.96, 1.02, 29.93], [-0.55, 5.05, 29.38], [-1.69, 3.52, 28.9], [-1.95, 0.6, 28.73], [-3.99, 4.83, 28.25], [-4.89, 2.3, 27.62], [-13.85, 5.13, 27.6], [-0.36, 2.16, 27.1], [-3.9, 0.29, 25.69], [-3.0, 3.07, 25.74], [-4.8, 2.41, 25.64], [-8.06, 3.14, 25.44], [-10.42, 4.87, 46.72], [-12.09, 4.84, 45.95], [-6.17, 3.41, 45.8], [-6.28, 0.44, 45.76], [-8.49, 4.7, 45.0], [-9.59, 2.24, 44.51], [-11.4, 4.95, 44.03], [-12.26, 1.91, 43.82], [-7.19, 3.33, 43.16], [-7.57, 0.52, 43.13], [-8.66, 2.09, 42.7], [-9.49, 3.94, 42.35], [-10.17, 1.01, 42.11], [-11.08, 4.96, 41.88], [-12.16, 3.38, 41.58], [-12.53, 0.48, 41.49], [-7.45, 4.8, 40.82], [-8.26, 2.12, 40.54], [-10.29, 5.0, 39.91], [-11.12, 1.92, 39.65], [-6.06, 3.33, 39.0], [-6.41, 0.51, 38.89], [-7.48, 2.09, 38.53], [-8.4, 3.89, 38.27], [-9.04, 1.04, 38.05], [-9.95, 4.97, 37.8], [-11.02, 3.41, 37.42], [-11.37, 0.5, 37.32], [-6.3, 4.79, 36.67], [-7.13, 2.12, 36.41], [-9.16, 5.0, 35.78], [-9.99, 1.92, 35.52], [-12.06, 3.33, 34.87], [-12.4, 0.51, 34.76], [-6.34, 2.09, 34.4], [-7.27, 3.89, 34.14], [-7.9, 1.04, 33.92], [-8.82, 4.97, 33.67], [-9.88, 3.41, 33.29], [-10.24, 0.5, 33.19], [-12.29, 4.79, 32.54], [-5.99, 2.12, 32.28], [-8.03, 5.0, 31.65], [-8.93, 1.84, 31.38], [-10.92, 3.38, 30.64], [-11.26, 0.52, 30.59], [-12.36, 2.1, 30.24], [-5.93, 3.88, 30.1], [-6.64, 0.98, 29.92], [-7.56, 4.87, 29.59], [-8.39, 3.18, 29.36], [-9.06, 0.26, 29.0], [-11.31, 4.78, 28.3], [-12.23, 2.08, 28.26], [-6.58, 4.97, 27.8], [-7.47, 1.68, 27.48], [-9.86, 2.84, 27.38], [-8.78, 0.35, 25.61], [-9.98, 2.55, 25.57], [-12.7, 2.99, 25.59]], "largest_force_eV_per_A": 0.071}, "notes_on_the_results": {"warnings": ["BaZnF₄'s bare levels, and so the dipole, are those of its partly filled plane, and may be far from a real surface's. So may the line-up, where the crystals hardly bond.", "The joined cell has rearranged, moving an atom of F in BaZnF₄ by 3.2 Å, and another search could end elsewhere.", "The crystals have begun to react or mix, and the values include that. These atoms have lost at least half of their shortest bonds to their own crystal, and are bonded to the other: 1 F of BaZnF₄ (from Zn to Sn)."]}, "run_times": ["structure search with the learned potential PET-MAD and D3 (246 atoms): 1,009 s on 16 vCPUs (AMD EPYC).", "r²SCAN+rVV10 potentials and edges of a bulk crystal in our DFT code, 2 runs (6 to 12 atoms): 6 s each on 16 vCPUs (AMD EPYC, Intel Xeon).", "HSE06 band edges of a bulk crystal in our DFT code, 2 runs (6 to 12 atoms): 5 to 31 s each on 16 vCPUs (AMD EPYC, Intel Xeon).", "r²SCAN+rVV10 relaxation of a slab in our DFT code, 5 runs (120 to 246 atoms): 134 to 1,602 s each on 16 vCPUs (AMD EPYC, Intel Xeon).", "r²SCAN+rVV10 single point of a slab in our DFT code, 5 runs (120 to 246 atoms): 130 to 356 s each on 16 vCPUs (AMD EPYC, Intel Xeon)."]}